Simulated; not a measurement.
{"material": "P-6m2 WC(10-10) on Fm-3m BaO(100)", "family": "metals on semiconductors and insulators", "design": {"substrate": "BaO", "film": "WC", "fit": 1}, "method": "One abrupt interface between two stoichiometric slabs in vacuum, at 0 K, with the film strained to the substrate. Indices are on the axes of each space group's standard setting. Each crystal was relaxed beforehand in r²SCAN+rVV10 in VASP. The learned potential PET-MAD ranked its faces and endings, and with D3 chose the arrangement, and but for magnetic metals and some other magnets set the film's thinning and inner displacements and each slab's far face, which DFT holds as they are. r²SCAN+rVV10 in our DFT code (PAW, 480 eV, dipole correction) relaxed up to 6 Å on each side of the interface, and the same atoms of each slab alone, for up to three pairs of endings. The values are those of the pair with the highest work of separation less the cost of its two cuts, which is the potential's less what the bare slabs gain in DFT. Band edges are those of the unstrained bulk crystals in HSE06, plus any spin–orbit shift from r²SCAN in VASP, lined up by the atoms' potentials in each slab's middle, and followed to the interface along any field there.", "check_against_measurements": {"summary": "The barriers were compared with published measurements on 249 pairs, whatever face was measured and with a pair's two barriers related by its measured gap, and were 0.45 eV off for electrons and 0.53 for holes (root mean square), with the largest misses on wide gaps. Their differences between two substrates under one metal beat predicting none, though for electrons only narrowly without the gaps of over 5 eV, but those between two metals on one substrate didn't: they were 0.44 eV off against 0.38, though 70% of those measured at 0.2 eV or more had the right sign. The works were compared with those of 62 pairs, mostly from liquid drops on ceramics or glass and then raised by 28% (the median by which the solid metals' calculated surface energies exceed their liquids' measured surface tensions), and were 0.76 J/m² too high on average, most of all on nitrides, SiC and diamond, and their differences were worse than predicting none (1.04 against 0.54 J/m²). The dipole is unchecked. Where two metals' barriers were calculated to differ by 0.65 eV or more, the measured difference was typically a third of that, so a ranking of metals is the calculation's, and may not hold in real contacts. The 25 electron barriers that were calculated at 0.6 eV or less, with 1.5 eV or more for holes, were 0.5 eV too low on average. About a fifth of the library was added after this comparison: most of its magnets, ordered alloys and semimetals, every crystal of over 24 atoms, and those with Pr, Nd or a noble gas. Eleven electron barriers with those metals, seven of them Cr's, were then 0.77 eV off, or 0.43 without Cr on BN, which was 2.2 eV too low. Three more were stopped unfinished.", "properties": {"electron barrier": {"bar": "missed, with an error in a change of substrate of 0.63 eV, against a bar of 0.40 and 1.31 for predicting no change", "least_change_taken_as_resolved": "0.65 eV"}, "hole barrier": {"bar": "missed, with an error in a change of substrate of 0.80 eV, against a bar of 0.40 and 1.71 for predicting no change", "least_change_taken_as_resolved": "0.8 eV"}}, "failed": {"a barrier's change between two metals on one substrate": "an error of 0.44 eV, against a bar of 0.40 and 0.38 for predicting no change", "work of separation": "an error in a change of 1.04 J/m², against a bar of 0.45 and 0.54 for predicting no change"}}, "known_limit": "Against measurements of liquid metals on crystals with a gap, this method's works of separation did worse than predicting no change. They are those of ideal, clean faces, and can be many times the measured ones, above all on diamond, SiC and nitrides. Our DFT code often warns that a k-mesh, which is shifted off Γ, lacks the crystal's symmetry. For 107 bulk crystals with that warning, the HSE06 gaps were within 0.1 eV of VASP's. Its effect on the slabs is untested.", "warnings": ["Nothing tests how far the two crystals would react in time, or whether this interface could be grown. Other faces, endings or oxygen contents can give very different values."], "substrate": {"formula": "BaO", "space_group": "Fm-3m", "lattice_lengths_A": [5.516, 5.516, 5.516], "face": "(100)", "cells_in_the_ending": 1, "outer_planes_before_relaxing": "BaO, BaO at 2.8 Å", "on_the_relaxed_bare_face": "each element's outermost atom lies at a depth of 0.0 Å for Ba and 0.1 Å for O", "hse06_gap_eV": 3.23, "r2scan_rvv10_gap_without_spin_orbit_coupling_eV": 2.27, "spin_orbit_coupling_included": true, "bare_ionisation_energy_eV": 4.07, "bare_electron_affinity_eV": 0.84}, "film": {"formula": "WC", "space_group": "P-6m2", "lattice_lengths_A": [2.905, 2.905, 2.833], "face": "(10-10)", "cells_in_the_ending": 1, "outer_planes_before_relaxing": "C, W at 0.8 Å, C at 2.5 Å", "on_the_relaxed_bare_face": "each element's outermost atom lies at a depth of 0.0 Å for C and 0.6 Å for W", "note": "The lattice lengths are the unstrained crystal's, and the bare levels the strained film's.", "bare_work_function_eV": 5.42}, "fit": "9 cells of WC(10-10) on 5 of BaO(100), with [1-210] along [01-3], in 76.1 Å² and 160 atoms; the film is strained by +2.6% and +0.1% in the plane and −0.8% along its normal", "values": {"electron_barrier_eV": 2.51, "hole_barrier_eV": 0.71, "work_of_separation_J_per_m2": 0.71, "shortest_distance_across_A": 3.12, "interface_dipole_eV": 2.07}, "standard_errors": {}, "definitions": {"electron_barrier_eV": "The substrate's conduction edge less the Fermi level.", "hole_barrier_eV": "The Fermi level less the substrate's valence edge.", "work_of_separation_J_per_m2": "The energy to part the interface into two relaxed slabs, with the film still strained.", "shortest_distance_across_A": "The shortest distance between an atom of the substrate and one of the film.", "interface_dipole_eV": "How far joining raises the film's levels against the substrate's, from where a common vacuum level puts them."}, "search": ["the learned potential PET-MAD, with D3's dispersion, relaxed 32 placings, and has a work of separation of 0.79 J/m² for this one", "BaO ends, before relaxing and in one cell of its face, in BaO, BaO at 2.8 Å", "WC ends, before relaxing and in one cell of its face, in C, W at 0.8 Å, C at 2.5 Å"], "other_endings": [], "bonding": "shortest distance across 3.12 Å (C–Ba, the film's atom first); contacts within 1.17 times their covalent radii and 0.7 Å of both atoms' shortest: C–Ba 5.3 per nm² at 3.12–3.28 Å, W–Ba 3.9 per nm² at 3.67–3.93 Å", "structure": {"cell_A": [[3.901, 7.801, 0.0], [-7.801, 3.901, 0.0], [0.0, 0.0, 44.8]], "symbols": "Ba O Ba O Ba O Ba O Ba O Ba O Ba O Ba O Ba O Ba O Ba O Ba O Ba O Ba O Ba O Ba O Ba O Ba O Ba O Ba O Ba O Ba O Ba O Ba O Ba O Ba O Ba O Ba O Ba O Ba O Ba O Ba O Ba O Ba O Ba O W C W C W C W C W C W C W C W C W C W C W C W C W C W C W C W C W C W C W C W C W C W C W C W C W C W C W C W C W C W C W C W C W C W C W C W C W C W C W C W C W C W C W C W C W C", "substrate_atoms": 70, "positions_from_the_learned_potential_A": [[-3.9, 7.8, 7.27], [-1.96, 5.84, 7.41], [-1.95, 5.85, 10.0], [-3.91, 7.81, 9.94], [-3.9, 7.8, 12.78], [-1.95, 5.85, 12.78], [-1.95, 5.85, 15.54], [-3.9, 7.8, 15.54], [-3.9, 7.8, 18.3], [-1.95, 5.85, 18.3], [-1.95, 5.84, 21.09], [-3.9, 7.81, 21.03], [-3.89, 3.86, 23.91], [-1.92, 5.89, 23.61], [-3.9, 11.7, 7.27], [-1.96, 9.74, 7.41], [-1.95, 9.76, 10.0], [-0.01, 0.0, 9.94], [-3.9, 11.7, 12.78], [-1.95, 9.75, 12.78], [-1.95, 9.75, 15.54], [-3.9, 11.7, 15.54], [-3.9, 11.7, 18.3], [-1.95, 9.75, 18.3], [-1.95, 9.74, 21.09], [-7.8, 3.9, 21.01], [-3.92, 7.79, 23.92], [-1.91, 9.84, 23.6], [-0.0, 3.9, 7.27], [-5.86, 5.84, 7.41], [-5.85, 5.85, 10.0], [-0.01, 3.9, 9.94], [-0.0, 3.9, 12.78], [-5.85, 5.85, 12.78], [-5.85, 5.85, 15.54], [-0.0, 3.9, 15.54], [-0.0, 3.9, 18.3], [-5.85, 5.85, 18.3], [-5.85, 5.84, 21.09], [0.01, 3.9, 21.03], [-7.8, 3.9, 23.91], [-5.81, 5.95, 23.61], [-0.0, 7.8, 7.27], [1.95, 5.84, 7.41], [1.95, 5.85, 10.0], [-0.01, 7.81, 9.94], [-0.0, 7.8, 12.78], [1.95, 5.85, 12.78], [1.95, 5.85, 15.54], [-0.0, 7.8, 15.54], [-0.0, 7.8, 18.3], [1.95, 5.85, 18.3], [1.95, 5.84, 21.1], [0.01, 7.81, 21.03], [-0.01, 3.88, 23.93], [1.97, 5.94, 23.62], [-3.9, 3.9, 7.27], [-1.96, 1.94, 7.41], [-1.95, 1.95, 10.0], [-3.91, 3.9, 9.94], [-3.9, 3.9, 12.78], [-1.95, 1.95, 12.78], [-1.95, 1.95, 15.54], [-3.9, 3.9, 15.54], [-3.9, 3.9, 18.3], [-1.95, 1.95, 18.3], [-1.95, 1.94, 21.08], [-3.89, 3.91, 21.02], [-0.0, 7.76, 23.92], [-1.89, 2.01, 23.61], [-3.55, 2.66, 37.53], [-1.6, 3.32, 36.83], [-2.9, 3.97, 35.13], [-2.25, 2.01, 34.28], [-3.55, 2.66, 32.62], [-1.59, 3.31, 31.79], [-2.89, 3.96, 30.11], [-2.24, 2.01, 29.31], [-3.54, 2.67, 27.59], [-1.59, 3.32, 27.01], [-2.25, 5.26, 37.53], [-0.3, 5.92, 36.83], [-1.6, 6.57, 35.13], [-0.95, 4.62, 34.28], [-2.25, 5.26, 32.62], [-0.29, 5.92, 31.79], [-1.59, 6.56, 30.11], [-0.94, 4.61, 29.31], [-2.24, 5.26, 27.58], [-0.29, 5.91, 27.01], [-0.95, 7.86, 37.53], [1.0, 8.52, 36.83], [-0.3, 9.17, 35.13], [0.35, 7.22, 34.28], [-0.95, 7.87, 32.62], [1.01, 8.52, 31.79], [-0.29, 9.16, 30.11], [0.36, 7.21, 29.32], [-0.94, 7.86, 27.6], [1.0, 8.51, 27.01], [-0.95, 1.36, 37.53], [1.0, 2.02, 36.83], [-0.3, 2.67, 35.13], [0.35, 0.71, 34.28], [-0.95, 1.36, 32.62], [1.01, 2.01, 31.79], [-0.3, 2.66, 30.11], [0.36, 0.71, 29.32], [-0.94, 1.36, 27.58], [1.0, 2.01, 27.02], [0.35, 3.96, 37.53], [2.3, 4.62, 36.83], [1.0, 5.27, 35.13], [1.65, 3.32, 34.28], [0.35, 3.96, 32.62], [2.31, 4.61, 31.79], [1.01, 5.26, 30.11], [1.65, 3.31, 29.31], [0.36, 3.97, 27.59], [-5.49, 8.5, 27.01], [1.65, 6.56, 37.53], [3.6, 7.22, 36.83], [2.3, 7.87, 35.13], [2.95, 5.92, 34.28], [1.65, 6.56, 32.62], [3.61, 7.22, 31.79], [2.31, 7.86, 30.11], [2.96, 5.91, 29.31], [1.66, 6.57, 27.58], [-4.19, 11.12, 27.0], [-6.15, 3.96, 37.53], [-4.2, 4.62, 36.83], [-5.5, 5.27, 35.13], [-4.85, 3.32, 34.28], [-6.15, 3.96, 32.62], [-4.19, 4.61, 31.79], [-5.5, 5.26, 30.11], [-4.84, 3.31, 29.32], [-6.14, 3.97, 27.59], [-4.19, 4.61, 26.99], [-4.85, 6.56, 37.53], [-2.9, 7.22, 36.83], [-4.2, 7.87, 35.13], [-3.55, 5.92, 34.28], [-4.85, 6.56, 32.62], [-2.89, 7.22, 31.79], [-4.2, 7.86, 30.11], [-3.54, 5.91, 29.31], [-4.84, 6.56, 27.58], [-2.89, 7.22, 27.01], [-3.55, 9.17, 37.53], [-1.6, 9.82, 36.83], [-2.9, 10.47, 35.13], [-2.25, 8.52, 34.28], [-3.55, 9.17, 32.62], [-1.59, 9.82, 31.79], [-2.9, 10.46, 30.11], [-2.24, 8.52, 29.32], [-3.55, 9.17, 27.59], [-1.58, 9.81, 27.03]], "relaxed_positions_A": [[-3.9, 7.8, 7.27], [-1.96, 5.84, 7.41], [-1.95, 5.85, 10.0], [-3.91, 7.81, 9.94], [-3.9, 7.8, 12.78], [-1.95, 5.85, 12.78], [-1.95, 5.85, 15.54], [-3.9, 7.8, 15.54], [-3.9, 7.8, 18.3], [-1.95, 5.85, 18.3], [-1.95, 5.85, 21.08], [-3.9, 7.81, 21.1], [-3.89, 3.89, 23.9], [-1.95, 5.86, 23.62], [-3.9, 11.7, 7.27], [-1.96, 9.74, 7.41], [-1.95, 9.76, 10.0], [-0.01, 0.0, 9.94], [-3.9, 11.7, 12.78], [-1.95, 9.75, 12.78], [-1.95, 9.75, 15.54], [-3.9, 11.7, 15.54], [-3.9, 11.7, 18.3], [-1.95, 9.75, 18.3], [-1.95, 9.75, 21.08], [-7.8, 3.9, 21.09], [-3.91, 7.79, 23.9], [-1.93, 9.78, 23.62], [-0.0, 3.9, 7.27], [-5.86, 5.84, 7.41], [-5.85, 5.85, 10.0], [-0.01, 3.9, 9.94], [0.0, 3.9, 12.78], [-5.85, 5.85, 12.78], [-5.85, 5.85, 15.54], [0.0, 3.9, 15.54], [0.0, 3.9, 18.3], [-5.85, 5.85, 18.3], [-5.85, 5.85, 21.08], [0.0, 3.91, 21.1], [-7.8, 3.89, 23.89], [-5.84, 5.89, 23.61], [-0.0, 7.8, 7.27], [1.95, 5.84, 7.41], [1.95, 5.85, 10.0], [-0.01, 7.81, 9.94], [0.0, 7.8, 12.78], [1.95, 5.85, 12.78], [1.95, 5.85, 15.54], [0.0, 7.8, 15.54], [0.0, 7.8, 18.3], [1.95, 5.85, 18.3], [1.95, 5.85, 21.08], [0.0, 7.81, 21.1], [-0.0, 3.89, 23.92], [1.96, 5.89, 23.62], [-3.9, 3.9, 7.27], [-1.96, 1.94, 7.41], [-1.95, 1.95, 10.0], [-3.91, 3.9, 9.94], [-3.9, 3.9, 12.78], [-1.95, 1.95, 12.78], [-1.95, 1.95, 15.54], [-3.9, 3.9, 15.54], [-3.9, 3.9, 18.3], [-1.95, 1.95, 18.3], [-1.95, 1.95, 21.08], [-3.9, 3.91, 21.09], [0.0, 7.78, 23.9], [-1.92, 1.97, 23.61], [-3.55, 2.66, 37.5], [-1.6, 3.31, 36.8], [-2.9, 3.96, 35.09], [-2.25, 2.01, 34.25], [-3.55, 2.66, 32.59], [-1.59, 3.31, 31.76], [-2.89, 3.96, 30.08], [-2.24, 2.01, 29.27], [-3.54, 2.66, 27.57], [-1.6, 3.32, 26.95], [-2.25, 5.26, 37.5], [-0.3, 5.91, 36.8], [-1.6, 6.56, 35.09], [-0.95, 4.61, 34.25], [-2.25, 5.26, 32.59], [-0.29, 5.91, 31.76], [-1.59, 6.56, 30.08], [-0.95, 4.61, 29.27], [-2.24, 5.26, 27.55], [-0.28, 5.91, 26.94], [-0.95, 7.86, 37.5], [1.0, 8.51, 36.8], [-0.3, 9.16, 35.09], [0.35, 7.21, 34.25], [-0.95, 7.86, 32.59], [1.01, 8.51, 31.76], [-0.29, 9.16, 30.08], [0.36, 7.21, 29.26], [-0.94, 7.86, 27.57], [1.0, 8.51, 26.94], [-0.95, 1.36, 37.5], [1.0, 2.01, 36.8], [-0.3, 2.66, 35.09], [0.35, 0.71, 34.25], [-0.95, 1.36, 32.59], [1.01, 2.01, 31.76], [-0.29, 2.66, 30.08], [0.35, 0.71, 29.27], [-0.95, 1.36, 27.56], [0.99, 2.02, 26.95], [0.36, 3.96, 37.5], [2.3, 4.61, 36.8], [1.0, 5.26, 35.09], [1.65, 3.31, 34.25], [0.35, 3.96, 32.59], [2.31, 4.61, 31.76], [1.01, 5.26, 30.08], [1.66, 3.31, 29.27], [0.36, 3.96, 27.57], [-5.49, 8.5, 26.95], [1.66, 6.56, 37.5], [3.6, 7.21, 36.8], [2.31, 7.86, 35.09], [2.95, 5.91, 34.25], [1.65, 6.56, 32.59], [3.61, 7.21, 31.76], [2.31, 7.86, 30.08], [2.96, 5.91, 29.26], [1.66, 6.56, 27.55], [-4.18, 11.11, 26.95], [-6.15, 3.96, 37.5], [-4.2, 4.61, 36.8], [-5.5, 5.26, 35.09], [-4.85, 3.31, 34.25], [-6.15, 3.96, 32.59], [-4.19, 4.61, 31.76], [-5.49, 5.26, 30.08], [-4.84, 3.31, 29.27], [-6.14, 3.97, 27.57], [-4.2, 4.61, 26.94], [-4.85, 6.56, 37.5], [-2.9, 7.21, 36.8], [-4.2, 7.86, 35.09], [-3.55, 5.91, 34.25], [-4.85, 6.56, 32.59], [-2.89, 7.21, 31.76], [-4.19, 7.86, 30.08], [-3.54, 5.91, 29.26], [-4.84, 6.56, 27.56], [-2.89, 7.22, 26.94], [-3.55, 9.16, 37.5], [-1.6, 9.81, 36.8], [-2.9, 10.46, 35.09], [-2.25, 8.51, 34.25], [-3.55, 9.16, 32.59], [-1.59, 9.81, 31.76], [-2.9, 10.46, 30.08], [-2.24, 8.52, 29.27], [-3.55, 9.16, 27.57], [-1.59, 9.81, 26.96]], "largest_force_eV_per_A": 0.079}, "run_times": ["structure search with the learned potential PET-MAD and D3 (160 atoms): 186 s on 16 vCPUs (AMD EPYC).", "r²SCAN+rVV10 potentials and edges of a bulk crystal in our DFT code (2 atoms): 4 s on 16 vCPUs (AMD EPYC).", "HSE06 band edges of a bulk crystal in our DFT code (2 atoms): 5 s on 16 vCPUs (AMD EPYC).", "r²SCAN+rVV10 relaxation of a slab in our DFT code, 3 runs (70 to 160 atoms): 39 to 368 s each on 16 vCPUs (AMD EPYC, Intel Xeon).", "r²SCAN+rVV10 single point of a slab in our DFT code, 3 runs (70 to 160 atoms): 31 to 574 s each on 16 vCPUs (AMD EPYC)."]}